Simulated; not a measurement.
{"title": "Ordered monolayers of R–COOH (R = octadecyl) on bare hexagonal La₂O₃(0001)", "method": "Plane-wave PAW DFT in VASP 6.6.1, at 0 K with no vibrations. rev-vdW-DF2 relaxed the structures, and r²SCAN+rVV10, optB88-vdW and BEEF-vdW are single points on those. The three vdW-DFs use VASP's recommended PAW datasets at 500 eV, and r²SCAN+rVV10 harder ones at 600 eV. The single points have real-space projectors, a dipole correction and on a metal a finer mesh of k-points than the relaxations. Smearing is Gaussian, of 0.15 eV on a metal and otherwise 0.03, and energies are extrapolated to none. At each density, rigid molecules with extended chains were packed from random starts, the learned potential PET-MAD-S with D3 relaxed and varied the best of those, and DFT relaxed the lowest few. The free molecule is the lowest of up to four conformers, with its chain extended. A second search on the potential began from the lowest arrangements of the heads and their protons that it had found with ethyl tails. Where a layer seemed to lie too high it had a further start, which was built from a like layer with another tail or on a like face, or came from a longer search on the potential.", "known_errors": "This kind of calculation missed our marks against measured monolayers, each of which was compared at its measured density, or else at the one with the lowest energy per molecule. For 33 layers the change of work function was off by 0.5 to 0.6 eV (69 to 87%, by the functional), mostly too negative, which is about as poor as guessing one value. Only 8 of those were measured from a clean face, and there rev-vdW-DF2 was off by 0.4 eV (56%). The tilts of 22 were off by 23° (109%), mostly too large. The thicknesses of 13 were off by 18%, and the densities of 18 by 19%, both mostly too small. The energies are unchecked. A second, harder search of 55 random layers found a packing over 0.1 eV lower for 3 of them, by up to 0.3 eV (16%). It moved their changes of work function, which depend strongly on the packing, by about 0.14 eV (12%) on average, and by up to 1.6 eV. Finer k-points moved 16 layers' energies by at most 0.02 eV (0.3% on average). The layer is a perfect crystal with at most three molecules in its cell, on a flat face. So small a cell can space the heads unevenly, which overstates a layer's crowding. A real layer has disordered chains, domains and pinholes, and may rebuild the face, as thiolates do on Cu, Ag and Au by binding adatoms. The search started from the stated form of the head, with acidic protons free to move, so another form may be lower. No barrier to forming the layer, or to its falling apart, was calculated. The energies leave out the entropy that a gas loses on binding, and any solvent, so they don't by themselves say which density forms. ", "face": {"name": "bare hexagonal La₂O₃(0001)", "made": "The slab was cut from the bulk crystal, with 2 layers of five planes, of which the lowest is held. Its back is bare and relaxed. It keeps the lattice constants of r²SCAN+rVV10, and was relaxed again in each layer's own cell."}, "molecule": {"formula": "C₁₉H₃₈O₂", "smiles": "OC(=O)CCCCCCCCCCCCCCCCCC", "R": "octadecyl"}, "equation": "R–COOH → RCOO* + H*", "notation": "* marks what is on the face, and a negative energy is downhill from the clean face and the gas. The H* is on one of the face's anions. A tilt is from the face's normal, and the thickness runs from the clean face's highest atom to each molecule's highest, both other than H, and is averaged over the cell's molecules. The change of work function is that of the vacuum level over the face, against that under the slab. It leaves out band bending.", "layers": [{"molecules_per_nm²": 4.99, "area_per_molecule_Å²": 20.0, "molecules_in_the_cell": 2, "k_points": "3×3", "energy_per_area_in_rev-vdW-DF2_eV_per_nm²": -14.1, "thickness_Å": 19.6, "gauche_bonds_within_the_cell's_tails": 0, "each_molecule's_bonds_to_the_face_Å": ["O–La 2.54, O–La 2.77, O–La 2.86, O–La 3.23", "O–La 2.48, O–La 2.57, O–La 2.68, O–La 2.77"], "packings_relaxed_with_the_potential": 476, "DFT's_other_packings_above_it_eV_per_molecule": [0.01, 0.08, 0.2], "notes_on_the_results": {"doubts": ["One of the face's O has moved by 1.1 Å under the layer, and the values include that change of the face."]}}, {"molecules_per_nm²": 3.74, "area_per_molecule_Å²": 26.7, "molecules_in_the_cell": 2, "k_points": "3×3", "energy_per_area_in_rev-vdW-DF2_eV_per_nm²": -12.7, "thickness_Å": 16.4, "gauche_bonds_within_the_cell's_tails": 0, "each_molecule's_bonds_to_the_face_Å": ["O–La 2.64, O–La 2.70, O–La 2.79", "O–La 2.64, O–La 2.70, O–La 2.78"], "packings_relaxed_with_the_potential": 480, "DFT's_other_packings_above_it_eV_per_molecule": [0.0, 0.0], "notes_on_the_results": {"doubts": ["One of the face's O has moved by 1.0 Å under the layer, and the values include that change of the face."]}}, {"molecules_per_nm²": 2.99, "area_per_molecule_Å²": 33.4, "molecules_in_the_cell": 2, "k_points": "2×3", "energy_per_area_in_rev-vdW-DF2_eV_per_nm²": -9.7, "thickness_Å": 13.9, "gauche_bonds_within_the_cell's_tails": 0, "each_molecule's_bonds_to_the_face_Å": ["O–La 2.67, O–La 2.77, O–La 2.88, O–La 2.94", "O–La 2.69, O–La 2.72, O–La 2.81, O–La 2.82"], "packings_relaxed_with_the_potential": 440, "DFT's_other_packings_above_it_eV_per_molecule": [0.05, 0.12], "notes_on_the_results": {"doubts": ["One of the face's O has moved by 1.1 Å under the layer, and the values include that change of the face."]}}], "between_the_densities": {"molecules_per_nm²_with_the_lowest_energy_per_molecule": {"rev-vdW-DF2": 3.74, "r²SCAN+rVV10": 3.74, "optB88-vdW": 3.74, "BEEF-vdW": 2.99}, "one_density_is_within_0.05_eV_of_the_lowest_in_every_method": true, "energy_of_each_added_molecule_eV": {"from 2.99 to 3.74 per nm²": {"rev-vdW-DF2": -3.9, "r²SCAN+rVV10": -4.3, "optB88-vdW": -4.7, "BEEF-vdW": -2.5}}, "note": "An added molecule's energy is a small difference between two layers, which magnifies their errors several times."}, "structure_of_one_layer": {"molecules_per_nm²": 4.99, "cell_Å": [[-5.893, -3.402, 0.0], [0.0, -6.805, 0.0], [0.0, 0.0, 54.0]], "atoms_Å": ["O -1.97 -5.67 1.00 held", "La -3.93 -4.54 1.60 held", "O -3.93 -6.80 3.11 held", "La -1.97 -5.67 4.59 held", "O -3.93 -4.54 5.24 held", "O -1.93 -5.72 7.07", "La -3.92 -4.57 7.69", "O -4.21 -6.58 9.32", "La -2.28 -5.55 10.92", "O -4.34 -4.31 11.65", "O -0.00 -2.27 1.00 held", "La -1.97 -1.14 1.60 held", "O -1.97 -3.40 3.11 held", "La -0.00 -2.27 4.59 held", "O -1.97 -1.14 5.24 held", "O -0.07 -2.28 7.04", "La -1.97 -1.15 7.72", "O -2.29 -3.60 9.36", "La -0.13 -2.55 10.96", "O -1.72 -0.93 10.27", "O -3.93 -2.27 1.00 held", "La -0.00 -4.54 1.60 held", "O -0.00 -6.80 3.11 held", "La -3.93 -2.27 4.59 held", "O -0.00 -4.54 5.24 held", "O -3.92 -2.21 7.04", "La 0.00 -4.52 7.72", "O 0.37 0.08 9.02", "La -3.86 -2.12 10.73", "O -0.15 -4.82 10.99", "O -2.26 -2.95 12.83", "C -1.43 -2.53 13.74", "O -0.35 -1.95 13.42", "C -1.72 -2.69 15.23", "C -2.47 -3.93 15.71", "C -2.58 -4.00 17.24", "C -3.28 -5.27 17.76", "C -3.39 -5.39 19.28", "C -4.12 -6.67 19.71", "C -4.22 -6.86 21.23", "C -4.97 -8.13 21.64", "C -5.05 -8.33 23.16", "C -5.82 -9.60 23.58", "C -5.89 -9.79 25.09", "C -6.65 -11.04 25.53", "C -6.71 -11.22 27.05", "C -7.48 -12.47 27.51", "C -7.53 -12.64 29.03", "C -8.29 -13.88 29.50", "C -8.35 -14.05 31.02", "C -9.10 -15.29 31.48", "H -2.26 -1.78 15.54", "H -0.74 -2.62 15.74", "H -1.96 -4.83 15.33", "H -3.48 -3.96 15.26", "H -3.11 -3.11 17.63", "H -1.57 -3.95 17.69", "H -4.30 -5.33 17.32", "H -2.75 -6.15 17.38", "H -3.91 -4.51 19.70", "H -2.38 -5.37 19.73", "H -3.61 -7.55 19.27", "H -5.13 -6.68 19.28", "H -3.20 -6.88 21.67", "H -4.71 -5.98 21.68", "H -5.99 -8.11 21.22", "H -4.48 -9.01 21.18", "H -4.04 -8.37 23.58", "H -5.53 -7.45 23.62", "H -5.35 -10.48 23.11", "H -6.84 -9.56 23.16", "H -4.86 -9.83 25.51", "H -6.35 -8.90 25.56", "H -6.20 -11.94 25.07", "H -7.68 -11.00 25.13", "H -5.68 -11.26 27.45", "H -7.17 -10.33 27.51", "H -7.02 -13.37 27.05", "H -8.51 -12.43 27.11", "H -6.50 -12.67 29.43", "H -7.98 -11.74 29.48", "H -9.32 -13.86 29.09", "H -7.83 -14.78 29.05", "H -7.32 -14.07 31.42", "H -8.81 -13.15 31.46", "H -9.10 -15.37 32.58", "H -8.64 -16.21 31.09", "H -10.15 -15.28 31.15", "O -2.18 -6.16 13.42", "C -3.31 -6.72 13.47", "O -3.93 -7.07 12.38", "C -4.01 -6.94 14.77", "C -4.86 -8.21 14.87", "C -5.14 -8.48 16.35", "C -5.88 -9.77 16.68", "C -6.01 -9.94 18.19", "C -6.72 -11.21 18.64", "C -6.81 -11.34 20.16", "C -7.54 -12.60 20.63", "C -7.61 -12.74 22.15", "C -8.35 -13.99 22.61", "C -8.41 -14.16 24.13", "C -9.18 -15.41 24.57", "C -9.24 -15.59 26.08", "C -10.00 -16.84 26.51", "C -10.07 -17.04 28.03", "C -10.83 -18.29 28.45", "C -10.90 -18.48 29.97", "C -11.66 -19.73 30.38", "H -4.65 -6.05 14.91", "H -3.25 -6.91 15.56", "H -4.33 -9.06 14.42", "H -5.80 -8.11 14.29", "H -5.70 -7.62 16.77", "H -4.18 -8.47 16.89", "H -6.87 -9.78 16.19", "H -5.33 -10.63 16.25", "H -6.54 -9.06 18.61", "H -5.01 -9.91 18.65", "H -6.20 -12.09 18.22", "H -7.74 -11.24 18.21", "H -5.79 -11.33 20.59", "H -7.31 -10.45 20.58", "H -8.56 -12.60 20.22", "H -7.05 -13.49 20.20", "H -6.58 -12.75 22.56", "H -8.08 -11.84 22.59", "H -7.88 -14.88 22.16", "H -9.38 -13.97 22.20", "H -7.39 -14.19 24.54", "H -8.88 -13.26 24.58", "H -8.71 -16.30 24.11", "H -10.20 -15.37 24.16", "H -8.21 -15.63 26.49", "H -9.69 -14.70 26.55", "H -9.55 -17.74 26.05", "H -11.03 -16.80 26.11", "H -9.04 -17.08 28.44", "H -10.52 -16.14 28.49", "H -11.86 -18.25 28.04", "H -10.38 -19.18 27.99", "H -9.87 -18.52 30.37", "H -11.36 -17.59 30.43", "H -11.70 -19.86 31.47", "H -11.20 -20.64 29.95", "H -12.70 -19.71 30.01", "H -0.35 -0.18 9.67", "H -4.44 -4.24 12.62"]}, "run_times": ["rev-vdW-DF2 relaxation of a molecule in VASP, with the learned potential PET-MAD-S choosing the steps, 2 runs (59 atoms): 527 to 528 s each on 32 vCPUs (AMD EPYC).", "single points of a molecule in VASP, in rev-vdW-DF2, optB88-vdW, BEEF-vdW (59 atoms): 360 s on 32 vCPUs (Intel Xeon).", "single points of a molecule in VASP, in r²SCAN+rVV10 (59 atoms): 431 s on 32 vCPUs (AMD EPYC).", "search over packings with the learned potential PET-MAD-S and D3, 21 runs (52 to 168 atoms): 438 to 2,455 s each on 32 vCPUs (AMD EPYC, Intel Xeon).", "rev-vdW-DF2 relaxation in VASP, with the learned potential PET-MAD-S choosing the steps, 10 runs (148 to 168 atoms): 1,446 to 9,955 s each on 32 vCPUs (AMD EPYC, Intel Xeon).", "rev-vdW-DF2 relaxation in VASP, with the learned potential PET-MAD-S choosing the steps, 6 runs (30 to 50 atoms): 1,445 to 4,831 s each on 16 vCPUs (AMD EPYC, Intel Xeon).", "single points in VASP, in rev-vdW-DF2, optB88-vdW, BEEF-vdW, 3 runs (148 to 168 atoms): 1,450 to 2,848 s each on 32 vCPUs (AMD EPYC, Intel Xeon).", "single points in VASP, in r²SCAN+rVV10, 6 runs (30 to 168 atoms): 1,044 to 7,484 s each on 32 vCPUs (AMD EPYC, Intel Xeon).", "single points in VASP, in rev-vdW-DF2, with spin, 3 runs (148 to 168 atoms): 1,457 to 3,021 s each on 32 vCPUs (AMD EPYC).", "single points in VASP, in rev-vdW-DF2, optB88-vdW, BEEF-vdW, 3 runs (30 to 50 atoms): 1,658 to 3,303 s each on 16 vCPUs (AMD EPYC, Intel Xeon)."]}